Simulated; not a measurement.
{"formula": "Ba2HgO2At2", "space_group": "C2/m", "property": "orbital make-up of the electronic states", "method": {"name": "r²SCAN+rVV10, with Löwdin's projections of the states", "program": "our DFT code", "known_error": "In our tests on 61 crystals, our DFT code and VASP agreed within 0.05 eV on a centre and 1 point on a share nine times in ten, but another choice of orbitals often changes a share by 10 to 60% of itself, and typically moves a centre by 0.1 eV, or by 0.3 for an early metal's d and 0.7 for a metal's p."}, "notes": ["Our DFT code projects the states on free atoms' orbitals, made orthogonal by Löwdin's method, and our own script averages over energy, so counts and shares are approximate.", "A shell's centre is the mean energy of the middle 80% of its filled states, over all its element's atoms, and its marks are the means around their 10% and 90% points. Its count includes its share of the bonds, so a formally empty shell has one too.", "What a shell has below the lowest energy that is counted, as in the 2s bands of N, O and F, is left out, so its count can be short.", "Energies are from the valence-band top, and states are counted down to −12 eV, or −17 for Ba 5p and Hg 5d. A shell may have gaps between its marks, so its centre is a mean and needn't be a level. Weight in a distant band can pull a mark far out, and the centre too.", "The shares of the highest filled and the lowest empty state are means over any states that are degenerate with them. Those within 0.3 eV can differ, since a flatter band nearby can outweigh that state.", "The empty d shell of Ba is projected on for the shares, and not for the counts.", "The d shell of Ba is wide enough to take in part of the neighbours' states, so its weight in the filled states can be too high.", "These states are calculated without spin–orbit coupling, which would split At 6p, Ba 5p and Hg 5d.", "The remaining notes are on the crystal's structure and ground state.", "Nearly all the compounds of At from which the hull is built are copies of like elements' compounds, so a missing competing phase is likelier than usual.", "Spin–orbit coupling, left out unless a result names it, is strong in At. In our r²SCAN tests it raised four astatides' formation energies by 0.2 eV per At atom, lowered KAtF₄'s by as much, and narrowed the astatides' gaps by up to 0.9 eV.", "The gap in r²SCAN+rVV10 is typically 20 to 30% too narrow, by our tests.", "With spin–orbit coupling a gap in r²SCAN+rVV10 is usually too narrow, so it needn't be nearer the real one than the gap without."], "caution": "Some of these results are doubtful; see the notes after them.", "values": {"filled_shells": {"Ba 5p": {"electrons_per_atom": 5.9, "centre_eV": -11.37, "lower_mark_eV": -11.6, "upper_mark_eV": -10.9}, "Hg 5d": {"electrons_per_atom": 9.7, "centre_eV": -6.01, "lower_mark_eV": -6.5, "upper_mark_eV": -4.6}, "O 2p": {"electrons_per_atom": 5.3, "centre_eV": -1.77, "lower_mark_eV": -4.9, "upper_mark_eV": -0.7}, "At 6p": {"electrons_per_atom": 5.7, "centre_eV": -1.24, "lower_mark_eV": -2.6, "upper_mark_eV": -0.4}}, "shares_within_0.3_eV_of_the_valence_band_top_percent": {"At 6p": 81, "O 2p": 9, "Hg 5d": 3, "Ba 5d": 3, "the rest": 3}, "shares_within_0.3_eV_of_the_conduction_band_bottom_percent": {"O 2p": 20, "Hg 5d": 7, "At 6p": 3, "Ba 5d": 2, "the rest": 68}, "shares_of_the_highest_filled_state_percent": {"At 6p": 80, "O 2p": 10, "Hg 5d": 6, "Ba 5d": 2, "the rest": 2}, "shares_of_the_lowest_empty_state_percent": {"O 2p": 19, "Hg 5d": 8, "Ba 5d": 2, "At 6p": 1, "the rest": 71}}, "structure": {"cell": {"a": 12.586, "b": 4.457, "c": 8.971, "beta": 123.84}, "sites": [["Ba", "4i", 0.2028, 0, 0.7849], ["Hg", "2a", 0, 0, 0], ["O", "4i", 0.1803, 0, 0.0597], ["At", "4i", 0.4242, 0, 0.6423]], "relaxed_in": "r²SCAN+rVV10", "starting_structure": "a guess, made by putting other elements into another crystal's structure, with its cell estimated from like compounds, by learned potentials and a fit to DFT's volumes"}, "ground_state": {"method": "r²SCAN+rVV10", "program": "our DFT code", "energy_above_hull_meV_per_atom": 0, "magnetic_order": "none"}, "notes_on_the_results": {"notes": ["The highest energy at which Ba 5p holds most of the states is −11.00 eV, and the next band begins 4.35 eV above that.", "The rest of the states lies in shells that aren't named, such as most elements' outer s, or in no orbital, as between the atoms. At the conduction-band bottom it is so large that the named shells are a poor description. Most metals' empty p shells aren't projected on, so their neighbours' counts and shares take in part of that weight."]}, "run_times": {"this_property": ["Our DFT code, r²SCAN+rVV10 single point with density of states, 2 runs (7 atoms, 7×7×7 k-mesh, 14×14×14 k-mesh for the density of states): 29 s each on 16 vCPUs (AMD EPYC).", "Of these, the runs added for the analysis of the shells (methods run: r²SCAN+rVV10) used 7.7 vCPU-minutes.", "Of these, the runs added for the analysis of the band edges (methods run: r²SCAN+rVV10) used 7.7 vCPU-minutes.", "A calculation may also rest on runs that weren't added for it."]}}